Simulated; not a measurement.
{"material": "P6₃/mmc Be(10-10) on R-3c ScBO₃(10-14)", "family": "metals on semiconductors and insulators", "design": {"substrate": "ScBO3", "film": "Be", "fit": 1}, "method": "One abrupt interface between two stoichiometric slabs in vacuum, at 0 K, with the film strained to the substrate. Indices are on the axes of each space group's standard setting. Each crystal was relaxed beforehand in r²SCAN+rVV10 in VASP. The learned potential PET-MAD ranked its faces and endings, and with D3 chose the arrangement, and but for magnetic metals and some other magnets set the film's thinning and inner displacements and each slab's far face, which DFT holds as they are. r²SCAN+rVV10 in our DFT code (PAW, 480 eV, dipole correction) relaxed up to 6 Å on each side of the interface, and the same atoms of each slab alone, for up to three pairs of endings. The values are those of the pair with the highest work of separation less the cost of its two cuts, which is the potential's less what the bare slabs gain in DFT. Band edges are those of the unstrained bulk crystals in HSE06, plus any spin–orbit shift from r²SCAN in VASP, lined up by the atoms' potentials in each slab's middle, and followed to the interface along any field there.", "check_against_measurements": {"summary": "The barriers were compared with published measurements on 249 pairs, whatever face was measured and with a pair's two barriers related by its measured gap, and were 0.45 eV off for electrons and 0.53 for holes (root mean square), with the largest misses on wide gaps. Their differences between two substrates under one metal beat predicting none, though for electrons only narrowly without the gaps of over 5 eV, but those between two metals on one substrate didn't: they were 0.44 eV off against 0.38, though 70% of those measured at 0.2 eV or more had the right sign. The works were compared with those of 62 pairs, mostly from liquid drops on ceramics or glass and then raised by 28% (the median by which the solid metals' calculated surface energies exceed their liquids' measured surface tensions), and were 0.76 J/m² too high on average, most of all on nitrides, SiC and diamond, and their differences were worse than predicting none (1.04 against 0.54 J/m²). The dipole is unchecked. Where two metals' barriers were calculated to differ by 0.65 eV or more, the measured difference was typically a third of that, so a ranking of metals is the calculation's, and may not hold in real contacts. The 25 electron barriers that were calculated at 0.6 eV or less, with 1.5 eV or more for holes, were 0.5 eV too low on average. About a fifth of the library was added after this comparison: most of its magnets, ordered alloys and semimetals, every crystal of over 24 atoms, and those with Pr, Nd or a noble gas. Eleven electron barriers with those metals, seven of them Cr's, were then 0.77 eV off, or 0.43 without Cr on BN, which was 2.2 eV too low. Three more were stopped unfinished.", "properties": {"electron barrier": {"bar": "missed, with an error in a change of substrate of 0.63 eV, against a bar of 0.40 and 1.31 for predicting no change", "least_change_taken_as_resolved": "0.65 eV"}, "hole barrier": {"bar": "missed, with an error in a change of substrate of 0.80 eV, against a bar of 0.40 and 1.71 for predicting no change", "least_change_taken_as_resolved": "0.8 eV"}}, "failed": {"a barrier's change between two metals on one substrate": "an error of 0.44 eV, against a bar of 0.40 and 0.38 for predicting no change", "work of separation": "an error in a change of 1.04 J/m², against a bar of 0.45 and 0.54 for predicting no change"}}, "known_limit": "Against measurements of liquid metals on crystals with a gap, this method's works of separation did worse than predicting no change. They are those of ideal, clean faces, and can be many times the measured ones, above all on diamond, SiC and nitrides. Our DFT code often warns that a k-mesh, which is shifted off Γ, lacks the crystal's symmetry. For 107 bulk crystals with that warning, the HSE06 gaps were within 0.1 eV of VASP's. Its effect on the slabs is untested.", "warnings": ["Nothing tests how far the two crystals would react in time, or whether this interface could be grown. Other faces, endings or oxygen contents can give very different values."], "substrate": {"formula": "ScBO3", "space_group": "R-3c", "lattice_lengths_A": [4.764, 4.764, 15.254], "face": "(10-14)", "cells_in_the_ending": 1, "outer_planes_before_relaxing": "O₂, Sc₂B₂O₂ at 0.8 Å, O₂ at 1.6 Å, O₂ at 2.8 Å", "on_the_relaxed_bare_face": "each element's outermost atom lies at a depth of 0.0 Å for O, 0.7 Å for B and 0.8 Å for Sc", "hse06_gap_eV": 6.32, "r2scan_rvv10_gap_without_spin_orbit_coupling_eV": 4.82, "spin_orbit_coupling_included": false, "bare_ionisation_energy_eV": 8.41, "bare_electron_affinity_eV": 2.09}, "film": {"formula": "Be", "space_group": "P6_3/mmc", "lattice_lengths_A": [2.261, 2.261, 3.574], "face": "(10-10)", "cells_in_the_ending": 1, "outer_planes_before_relaxing": "Be, Be at 0.7 Å, Be at 2.0 Å, Be at 2.6 Å", "note": "The lattice lengths are the unstrained crystal's, and the bare levels the strained film's.", "bare_work_function_eV": 4.43}, "fit": "9 cells of Be(10-10) on 2 of ScBO₃(10-14), with [1-21-6] along [20-2-1], in 71.4 Å² and 248 atoms; the film is strained by +2.7% and −4.5% in the plane and −0.2% along its normal", "values": {"electron_barrier_eV": 1.42, "hole_barrier_eV": 4.89, "work_of_separation_J_per_m2": 1.0, "shortest_distance_across_A": 1.62, "interface_dipole_eV": 0.92}, "standard_errors": {}, "definitions": {"electron_barrier_eV": "The substrate's conduction edge less the Fermi level.", "hole_barrier_eV": "The Fermi level less the substrate's valence edge.", "work_of_separation_J_per_m2": "The energy to part the interface into two relaxed slabs, with the film still strained.", "shortest_distance_across_A": "The shortest distance between an atom of the substrate and one of the film.", "interface_dipole_eV": "How far joining raises the film's levels against the substrate's, from where a common vacuum level puts them."}, "search": ["the learned potential PET-MAD, with D3's dispersion, relaxed 32 placings, and has a work of separation of 1.24 J/m² for this one", "ScBO₃ ends, before relaxing and in one cell of its face, in O₂, Sc₂B₂O₂ at 0.8 Å, O₂ at 1.6 Å, O₂ at 2.8 Å", "Be ends, before relaxing and in one cell of its face, in Be, Be at 0.7 Å, Be at 2.0 Å, Be at 2.6 Å"], "other_endings": [], "bonding": "shortest distance across 1.62 Å (Be–O, the film's atom first); contacts within 1.17 times their covalent radii and 0.7 Å of both atoms' shortest: Be–O 7.0 per nm² at 1.62–1.80 Å, Be–Sc 7.0 per nm² at 2.75–2.99 Å", "structure": {"cell_A": [[0.0, 7.491, 0.0], [-9.529, 0.0, 0.0], [0.0, 0.0, 44.8]], "symbols": "O O Sc Sc B B O O O O O O Sc Sc B B O O O O O O Sc Sc B B O O O O O O Sc Sc B B O O O O O O Sc Sc B B O O O O O O Sc Sc B B O O O O O O Sc Sc B B O O O O O O Sc Sc B B O O O O O O Sc Sc B B O O O O O O Sc Sc B B O O O O O O Sc Sc B B O O O O O O Sc Sc B B O O O O O O Sc Sc B B O O O O O O Sc Sc B B O O O O Be Be Be Be Be Be Be Be Be Be Be Be Be Be Be Be Be Be Be Be Be Be Be Be Be Be Be Be Be Be Be Be Be Be Be Be Be Be Be Be Be Be Be Be Be Be Be Be Be Be Be Be Be Be Be Be Be Be Be Be Be Be Be Be Be Be Be Be Be Be Be Be Be Be Be Be Be Be Be Be Be Be Be Be Be Be Be Be Be Be Be Be Be Be Be Be Be Be Be Be Be Be Be Be Be Be Be Be", "substrate_atoms": 140, "positions_from_the_learned_potential_A": [[-3.19, 5.29, 7.26], [-1.58, 1.55, 7.26], [-4.85, 0.56, 8.1], [-4.68, 4.3, 8.1], [-2.34, 2.4, 7.96], [-2.42, 6.15, 7.96], [-3.74, 2.39, 7.9], [-1.03, 6.14, 7.9], [-1.72, 3.33, 8.81], [-3.04, 7.08, 8.82], [-0.68, 0.82, 10.03], [-4.08, 4.57, 10.03], [-2.36, 3.57, 10.79], [-2.41, 7.32, 10.79], [-4.78, 5.46, 10.83], [-4.75, 1.71, 10.83], [-1.38, 5.46, 10.81], [-3.38, 1.71, 10.81], [-4.08, 6.33, 11.63], [-0.68, 2.58, 11.63], [-3.07, 3.86, 12.8], [-1.69, 0.11, 12.8], [-4.76, 6.61, 13.61], [-4.76, 2.86, 13.61], [-2.38, 0.99, 13.61], [-2.38, 4.74, 13.61], [-3.76, 0.99, 13.61], [-1.0, 4.74, 13.61], [-1.69, 1.87, 14.42], [-3.07, 5.61, 14.42], [-0.69, 6.89, 15.6], [-4.07, 3.14, 15.6], [-2.38, 2.15, 16.41], [-2.38, 5.89, 16.41], [-4.76, 4.02, 16.41], [-4.76, 0.27, 16.41], [-1.38, 4.02, 16.41], [-3.38, 0.27, 16.41], [-4.07, 4.9, 17.22], [-0.69, 1.15, 17.22], [-3.07, 2.43, 18.4], [-1.69, 6.17, 18.4], [-4.76, 5.18, 19.21], [-4.76, 1.43, 19.21], [-2.38, 7.05, 19.21], [-2.38, 3.3, 19.21], [-3.76, 7.05, 19.21], [-1.0, 3.3, 19.21], [-1.69, 0.44, 20.02], [-3.07, 4.18, 20.02], [-0.7, 5.45, 21.23], [-4.06, 1.67, 21.2], [-2.35, 0.64, 21.94], [-2.4, 4.41, 21.93], [-4.79, 2.54, 21.98], [-4.76, 6.36, 22.06], [-1.4, 2.54, 22.06], [-3.38, 6.28, 22.06], [-4.11, 3.41, 22.79], [-0.64, 7.14, 22.89], [-2.81, 0.7, 23.97], [-2.13, 4.49, 24.03], [-4.6, 3.86, 24.71], [-4.69, 0.36, 24.81], [-2.4, 5.46, 24.94], [-2.28, 1.68, 24.76], [-3.71, 5.81, 25.27], [-0.95, 1.9, 24.9], [-1.31, 5.88, 25.64], [-3.25, 2.32, 25.5], [-7.95, 5.29, 7.26], [-6.34, 1.55, 7.26], [-0.08, 0.56, 8.1], [-9.45, 4.3, 8.1], [-7.11, 2.4, 7.96], [-7.19, 6.15, 7.96], [-8.5, 2.39, 7.9], [-5.8, 6.14, 7.9], [-6.49, 3.33, 8.81], [-7.81, 7.08, 8.82], [-5.45, 0.82, 10.03], [-8.85, 4.57, 10.03], [-7.12, 3.57, 10.79], [-7.18, 7.32, 10.79], [-0.01, 5.46, 10.83], [-9.52, 1.71, 10.83], [-6.15, 5.46, 10.81], [-8.15, 1.71, 10.81], [-8.85, 6.33, 11.63], [-5.45, 2.58, 11.63], [-7.84, 3.86, 12.8], [-6.46, 0.11, 12.8], [-9.53, 6.61, 13.61], [-9.53, 2.86, 13.61], [-7.15, 0.99, 13.61], [-7.15, 4.74, 13.61], [-8.53, 0.99, 13.61], [-5.77, 4.74, 13.61], [-6.46, 1.87, 14.42], [-7.84, 5.61, 14.42], [-5.45, 6.89, 15.6], [-8.84, 3.14, 15.6], [-7.15, 2.15, 16.41], [-7.15, 5.89, 16.41], [-9.53, 4.02, 16.41], [-9.53, 0.27, 16.41], [-6.14, 4.02, 16.41], [-8.15, 0.27, 16.41], [-8.84, 4.9, 17.22], [-5.45, 1.15, 17.22], [-7.84, 2.43, 18.4], [-6.46, 6.17, 18.4], [-9.53, 5.18, 19.21], [-9.53, 1.43, 19.21], [-7.15, 7.05, 19.21], [-7.15, 3.3, 19.21], [-8.53, 7.05, 19.21], [-5.77, 3.3, 19.21], [-6.46, 0.44, 20.02], [-7.84, 4.18, 20.02], [-5.48, 5.5, 21.25], [-8.84, 1.74, 21.27], [-7.14, 0.71, 21.97], [-7.14, 4.45, 21.97], [-0.02, 2.6, 22.08], [-9.5, 6.3, 22.03], [-6.17, 2.57, 21.96], [-8.12, 6.32, 21.99], [-8.92, 3.54, 22.88], [-5.39, 7.3, 22.86], [-7.85, 1.12, 24.04], [-6.28, 4.84, 23.96], [-0.07, 3.94, 24.85], [-9.43, 7.49, 24.81], [-6.99, 5.73, 24.72], [-7.17, 2.08, 24.75], [-8.36, 5.7, 24.73], [-5.79, 2.1, 24.74], [-6.31, 6.71, 25.42], [-7.81, 3.06, 25.47], [-3.52, 0.34, 37.54], [-2.99, 5.75, 36.97], [-4.58, 0.75, 35.64], [-4.05, 6.16, 35.03], [-3.52, 0.33, 33.71], [-2.99, 5.74, 33.09], [-4.58, 0.75, 31.79], [-4.06, 6.16, 31.12], [-3.53, 0.33, 29.83], [-3.0, 5.77, 29.09], [-4.59, 0.71, 27.85], [-3.97, 6.09, 27.02], [-5.64, 1.17, 37.54], [-5.11, 6.58, 36.97], [-6.7, 1.58, 35.64], [-6.17, 6.99, 35.03], [-5.64, 1.17, 33.71], [-5.11, 6.57, 33.09], [-6.69, 1.58, 31.79], [-6.16, 6.98, 31.15], [-5.61, 1.14, 29.85], [-5.12, 6.54, 29.08], [-6.68, 1.54, 27.98], [-6.25, 6.96, 27.01], [-4.58, 4.5, 37.54], [-4.05, 2.42, 36.97], [-5.64, 4.91, 35.64], [-5.11, 2.83, 35.03], [-4.58, 4.49, 33.71], [-4.05, 2.41, 33.09], [-5.64, 4.91, 31.79], [-5.1, 2.82, 31.17], [-4.58, 4.47, 29.8], [-4.03, 2.4, 29.16], [-5.66, 4.83, 27.84], [-5.15, 2.82, 27.43], [-7.76, 2.0, 37.54], [-7.23, 7.41, 36.97], [-8.81, 2.41, 35.64], [-8.28, 0.33, 35.03], [-7.75, 2.0, 33.71], [-7.22, 7.41, 33.09], [-8.81, 2.41, 31.79], [-8.28, 0.33, 31.22], [-7.73, 1.96, 29.9], [-7.21, 7.38, 29.22], [-8.8, 2.4, 28.06], [-8.33, 0.41, 27.49], [-6.7, 5.33, 37.54], [-6.17, 3.25, 36.97], [-7.75, 5.74, 35.64], [-7.22, 3.66, 35.03], [-6.7, 5.33, 33.71], [-6.17, 3.25, 33.09], [-7.75, 5.74, 31.79], [-7.22, 3.66, 31.18], [-6.66, 5.31, 29.87], [-6.21, 3.23, 29.24], [-7.72, 5.7, 27.97], [-7.33, 3.58, 26.96], [-0.35, 2.83, 37.54], [-9.34, 0.75, 36.97], [-1.4, 3.25, 35.64], [-0.87, 1.16, 35.03], [-0.34, 2.83, 33.71], [-9.34, 0.75, 33.09], [-1.4, 3.25, 31.79], [-0.88, 1.17, 31.19], [-0.36, 2.88, 29.86], [-9.34, 0.77, 29.36], [-1.4, 3.29, 27.93], [-0.78, 1.18, 27.38], [-8.82, 6.16, 37.54], [-8.28, 4.08, 36.97], [-0.34, 6.58, 35.64], [-9.34, 4.49, 35.03], [-8.81, 6.16, 33.71], [-8.28, 4.08, 33.09], [-0.34, 6.57, 31.79], [-9.35, 4.5, 31.22], [-8.78, 6.14, 29.88], [-8.23, 4.05, 29.31], [-0.29, 6.65, 28.02], [-9.32, 4.48, 27.63], [-2.46, 3.67, 37.54], [-1.93, 1.58, 36.97], [-3.52, 4.08, 35.64], [-2.99, 2.0, 35.03], [-2.46, 3.66, 33.71], [-1.93, 1.58, 33.09], [-3.52, 4.08, 31.79], [-3.0, 2.0, 31.13], [-2.48, 3.69, 29.86], [-1.93, 1.61, 29.18], [-3.5, 4.1, 27.9], [-3.05, 2.08, 27.1], [-1.4, 7.0, 37.54], [-0.87, 4.91, 36.97], [-2.46, 7.41, 35.64], [-1.93, 5.33, 35.03], [-1.4, 6.99, 33.71], [-0.87, 4.91, 33.09], [-2.46, 7.41, 31.79], [-1.94, 5.34, 31.16], [-1.44, 7.03, 29.85], [-0.9, 4.96, 29.28], [-2.48, 7.48, 27.89], [-1.74, 5.36, 27.22]], "relaxed_positions_A": [[-3.19, 5.29, 7.26], [-1.58, 1.55, 7.26], [-4.85, 0.56, 8.1], [-4.68, 4.3, 8.1], [-2.34, 2.4, 7.96], [-2.42, 6.15, 7.96], [-3.74, 2.39, 7.9], [-1.03, 6.14, 7.9], [-1.72, 3.33, 8.81], [-3.04, 7.08, 8.82], [-0.68, 0.82, 10.03], [-4.08, 4.57, 10.03], [-2.36, 3.57, 10.79], [-2.41, 7.32, 10.79], [-4.78, 5.46, 10.83], [-4.75, 1.71, 10.83], [-1.38, 5.46, 10.81], [-3.38, 1.71, 10.81], [-4.08, 6.33, 11.63], [-0.68, 2.58, 11.63], [-3.07, 3.86, 12.8], [-1.69, 0.11, 12.8], [-4.76, 6.61, 13.61], [-4.76, 2.86, 13.61], [-2.38, 0.99, 13.61], [-2.38, 4.74, 13.61], [-3.76, 0.99, 13.61], [-1.0, 4.74, 13.61], [-1.69, 1.87, 14.42], [-3.07, 5.61, 14.42], [-0.69, 6.89, 15.6], [-4.07, 3.14, 15.6], [-2.38, 2.15, 16.41], [-2.38, 5.89, 16.41], [-4.76, 4.02, 16.41], [-4.76, 0.27, 16.41], [-1.38, 4.02, 16.41], [-3.38, 0.27, 16.41], [-4.07, 4.9, 17.22], [-0.69, 1.15, 17.22], [-3.07, 2.43, 18.4], [-1.69, 6.17, 18.4], [-4.76, 5.18, 19.21], [-4.76, 1.43, 19.21], [-2.38, 7.05, 19.21], [-2.38, 3.3, 19.21], [-3.76, 7.05, 19.21], [-1.0, 3.3, 19.21], [-1.69, 0.44, 20.02], [-3.07, 4.18, 20.02], [-0.7, 5.46, 21.19], [-4.07, 1.68, 21.18], [-2.34, 0.65, 21.96], [-2.4, 4.42, 21.97], [-4.79, 2.55, 21.96], [-4.77, 6.38, 22.04], [-1.4, 2.56, 22.03], [-3.39, 6.29, 22.04], [-4.11, 3.41, 22.77], [-0.65, 7.14, 22.87], [-2.82, 0.72, 23.95], [-2.16, 4.51, 24.02], [-4.6, 3.85, 24.74], [-4.68, 0.38, 24.87], [-2.42, 5.49, 24.92], [-2.28, 1.7, 24.74], [-3.73, 5.82, 25.28], [-0.95, 1.94, 24.83], [-1.32, 5.89, 25.62], [-3.26, 2.31, 25.5], [-7.95, 5.29, 7.26], [-6.34, 1.55, 7.26], [-0.08, 0.56, 8.1], [-9.45, 4.3, 8.1], [-7.11, 2.4, 7.96], [-7.19, 6.15, 7.96], [-8.5, 2.39, 7.9], [-5.8, 6.14, 7.9], [-6.49, 3.33, 8.81], [-7.81, 7.08, 8.82], [-5.45, 0.82, 10.03], [-8.85, 4.57, 10.03], [-7.12, 3.57, 10.79], [-7.18, 7.32, 10.79], [-0.01, 5.46, 10.83], [-9.52, 1.71, 10.83], [-6.15, 5.46, 10.81], [-8.15, 1.71, 10.81], [-8.85, 6.33, 11.63], [-5.45, 2.58, 11.63], [-7.84, 3.86, 12.8], [-6.46, 0.11, 12.8], [-9.53, 6.61, 13.61], [-9.53, 2.86, 13.61], [-7.15, 0.99, 13.61], [-7.15, 4.74, 13.61], [-8.53, 0.99, 13.61], [-5.77, 4.74, 13.61], [-6.46, 1.87, 14.42], [-7.84, 5.61, 14.42], [-5.45, 6.89, 15.6], [-8.84, 3.14, 15.6], [-7.15, 2.15, 16.41], [-7.15, 5.89, 16.41], [-9.53, 4.02, 16.41], [-9.53, 0.27, 16.41], [-6.14, 4.02, 16.41], [-8.15, 0.27, 16.41], [-8.84, 4.9, 17.22], [-5.45, 1.15, 17.22], [-7.84, 2.43, 18.4], [-6.46, 6.17, 18.4], [-9.53, 5.18, 19.21], [-9.53, 1.43, 19.21], [-7.15, 7.05, 19.21], [-7.15, 3.3, 19.21], [-8.53, 7.05, 19.21], [-5.77, 3.3, 19.21], [-6.46, 0.44, 20.02], [-7.84, 4.18, 20.02], [-5.47, 5.51, 21.22], [-8.84, 1.75, 21.24], [-7.15, 0.72, 22.01], [-7.15, 4.47, 22.02], [-0.01, 2.62, 22.05], [-9.5, 6.31, 22.01], [-6.17, 2.59, 21.93], [-8.13, 6.34, 21.96], [-8.9, 3.56, 22.84], [-5.4, 7.31, 22.84], [-7.85, 1.14, 24.02], [-6.26, 4.85, 23.96], [-0.07, 3.98, 24.94], [-9.43, 7.53, 24.85], [-6.98, 5.76, 24.71], [-7.17, 2.1, 24.73], [-8.35, 5.75, 24.69], [-5.78, 2.11, 24.69], [-6.3, 6.74, 25.42], [-7.79, 3.09, 25.44], [-3.53, 0.31, 37.6], [-3.0, 5.72, 37.02], [-4.58, 0.72, 35.69], [-4.05, 6.13, 35.09], [-3.52, 0.3, 33.76], [-2.99, 5.71, 33.15], [-4.58, 0.72, 31.85], [-4.06, 6.12, 31.15], [-3.55, 0.3, 29.85], [-2.99, 5.73, 29.15], [-4.6, 0.69, 27.85], [-3.96, 6.08, 27.04], [-5.64, 1.14, 37.6], [-5.11, 6.55, 37.02], [-6.7, 1.55, 35.69], [-6.17, 6.96, 35.09], [-5.64, 1.14, 33.76], [-5.11, 6.54, 33.15], [-6.7, 1.55, 31.85], [-6.16, 6.96, 31.18], [-5.63, 1.13, 29.85], [-5.13, 6.52, 29.09], [-6.7, 1.52, 27.98], [-6.29, 6.94, 27.03], [-4.59, 4.47, 37.6], [-4.05, 2.39, 37.02], [-5.64, 4.88, 35.69], [-5.11, 2.8, 35.09], [-4.58, 4.46, 33.76], [-4.05, 2.38, 33.15], [-5.64, 4.88, 31.85], [-5.11, 2.79, 31.2], [-4.58, 4.44, 29.81], [-4.01, 2.36, 29.19], [-5.67, 4.82, 27.83], [-5.16, 2.8, 27.47], [-7.76, 1.97, 37.6], [-7.23, 7.38, 37.02], [-8.82, 2.38, 35.69], [-8.29, 0.3, 35.09], [-7.76, 1.97, 33.76], [-7.23, 7.38, 33.15], [-8.82, 2.38, 31.85], [-8.28, 0.3, 31.23], [-7.74, 1.93, 29.92], [-7.24, 7.37, 29.26], [-8.8, 2.38, 28.09], [-8.35, 0.37, 27.49], [-6.7, 5.3, 37.6], [-6.17, 3.22, 37.02], [-7.76, 5.71, 35.69], [-7.23, 3.63, 35.09], [-6.7, 5.3, 33.76], [-6.17, 3.22, 33.15], [-7.76, 5.71, 31.85], [-7.22, 3.62, 31.21], [-6.67, 5.29, 29.9], [-6.23, 3.21, 29.25], [-7.72, 5.67, 27.99], [-7.35, 3.57, 26.98], [-0.35, 2.8, 37.6], [-9.35, 0.72, 37.02], [-1.41, 3.22, 35.69], [-0.88, 1.13, 35.09], [-0.35, 2.8, 33.76], [-9.35, 0.72, 33.15], [-1.41, 3.22, 31.85], [-0.88, 1.14, 31.23], [-0.36, 2.83, 29.89], [-9.34, 0.72, 29.39], [-1.41, 3.26, 27.95], [-0.8, 1.11, 27.46], [-8.82, 6.13, 37.6], [-8.29, 4.05, 37.02], [-0.35, 6.55, 35.69], [-9.35, 4.46, 35.09], [-8.82, 6.13, 33.76], [-8.29, 4.05, 33.15], [-0.35, 6.54, 31.85], [-9.35, 4.47, 31.25], [-8.79, 6.11, 29.9], [-8.25, 4.03, 29.35], [-0.3, 6.59, 28.08], [-9.32, 4.45, 27.64], [-2.47, 3.64, 37.6], [-1.94, 1.55, 37.02], [-3.52, 4.05, 35.69], [-2.99, 1.97, 35.09], [-2.47, 3.63, 33.76], [-1.94, 1.55, 33.15], [-3.52, 4.05, 31.85], [-3.0, 1.97, 31.18], [-2.49, 3.66, 29.89], [-1.93, 1.57, 29.25], [-3.49, 4.06, 27.93], [-3.03, 2.06, 27.11], [-1.41, 6.97, 37.6], [-0.88, 4.88, 37.02], [-2.47, 7.38, 35.69], [-1.94, 5.3, 35.09], [-1.41, 6.96, 33.76], [-0.88, 4.88, 33.15], [-2.46, 7.38, 31.85], [-1.94, 5.31, 31.2], [-1.44, 6.99, 29.89], [-0.89, 4.91, 29.32], [-2.49, 7.44, 27.94], [-1.73, 5.34, 27.21]], "largest_force_eV_per_A": 0.043}, "run_times": ["structure search with the learned potential PET-MAD and D3 (248 atoms): 972 s on 16 vCPUs (AMD EPYC).", "r²SCAN+rVV10 potentials and edges of a bulk crystal in our DFT code (10 atoms): 5 s on 16 vCPUs (AMD EPYC).", "HSE06 band edges of a bulk crystal in our DFT code (10 atoms): 11 s on 16 vCPUs (Intel Xeon).", "r²SCAN+rVV10 relaxation of a slab in our DFT code, 3 runs (108 to 248 atoms): 48 to 378 s each on 16 vCPUs (Intel Xeon).", "r²SCAN+rVV10 single point of a slab in our DFT code, 3 runs (108 to 248 atoms): 66 to 393 s each on 16 vCPUs (Intel Xeon)."]}